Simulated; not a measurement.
{"material": "I4₁/amd TiO₂(101) on P2₁/m HfSe₃(001)", "family": "junctions of semiconductors and insulators", "design": {"substrate": "HfSe3", "film": "TiO2 I4_1/amd", "fit": 1}, "method": "One abrupt interface between two stoichiometric slabs in vacuum, at 0 K, with the film strained to the substrate. Indices are on the axes of each space group's standard setting. Each crystal was relaxed beforehand in r²SCAN+rVV10 in VASP. The learned potential PET-MAD ranked its faces and endings, and with D3 chose the arrangement, and but for magnetic metals and some other magnets set the film's thinning and inner displacements and each slab's far face, which DFT holds as they are. r²SCAN+rVV10 in our DFT code (PAW, 480 eV, dipole correction) relaxed up to 6 Å on each side of the interface, and the same atoms of each slab alone, for up to three pairs of endings. The values are those of the pair with the highest work of separation less the cost of its two cuts, which is the potential's less what the bare slabs gain in DFT. Band edges are those of the unstrained bulk crystals in HSE06, plus any spin–orbit shift from r²SCAN in VASP, lined up by the atoms' potentials in each slab's middle, and followed to the interface along any field there.", "check_against_measurements": {"summary": "The valence offsets were compared with published measurements on 103 pairs, whatever face was measured, and the conduction offsets on 40, many of them derived from measured gaps. They were 0.91 and 0.93 eV off (root mean square). Half of the valence offsets were within 0.38 eV, but 19 missed by over 1 eV, and the worst by 3.9 eV. Sorted afterwards, those with a face that is said to be made neutral by a partly filled plane, or with a warning of a field, did no better than predicting no change, and those with a gap of over 6 eV were about 1.2 eV off. The work and the dipole are unchecked. About a fifth of the library was added after this comparison: most of its magnets, ordered alloys and semimetals, every crystal of over 24 atoms, and those with Pr, Nd or a noble gas.", "properties": {"valence offset": {"bar": "missed, with a mean error in a change of 0.92 eV, against a bar of 0.35 and 1.76 for predicting no change", "least_change_taken_as_resolved": "0.95 eV"}, "conduction offset": {"bar": "missed, with a mean error in a change of 0.70 eV, against a bar of 0.35 and 1.42 for predicting no change", "least_change_taken_as_resolved": "0.95 eV"}}}, "known_limit": "Our DFT code often warns that a k-mesh, which is shifted off Γ, lacks the crystal's symmetry. For 107 bulk crystals with that warning, the HSE06 gaps were within 0.1 eV of VASP's. Its effect on the slabs is untested.", "warnings": ["Nothing tests how far the two crystals would react in time, or whether this interface could be grown. Other faces, endings or oxygen contents can give very different values."], "substrate": {"formula": "HfSe3", "space_group": "P2_1/m", "lattice_lengths_A": [5.377, 3.723, 9.495], "face": "(001)", "cells_in_the_ending": 1, "outer_planes_before_relaxing": "Se₂, Hf at 1.6 Å, Se at 2.6 Å", "on_the_relaxed_bare_face": "each element's outermost atom lies at a depth of 0.0 Å for Se and 1.6 Å for Hf", "hse06_gap_eV": 0.83, "r2scan_rvv10_gap_without_spin_orbit_coupling_eV": 0.45, "spin_orbit_coupling_included": true, "bare_ionisation_energy_eV": 5.65, "bare_electron_affinity_eV": 4.82}, "film": {"formula": "TiO2", "space_group": "I4_1/amd", "lattice_lengths_A": [3.785, 3.785, 9.516], "face": "(101)", "cells_in_the_ending": 1, "outer_planes_before_relaxing": "O, TiO at 0.8 Å, TiO at 1.5 Å, O at 2.3 Å", "on_the_relaxed_bare_face": "each element's outermost atom lies at a depth of 0.0 Å for O and 0.9 Å for Ti", "note": "The lattice lengths are the unstrained crystal's, and the bare levels the strained film's.", "hse06_gap_eV": 3.59, "r2scan_rvv10_gap_without_spin_orbit_coupling_eV": 2.48, "spin_orbit_coupling_included": false, "bare_ionisation_energy_eV": 8.59, "bare_electron_affinity_eV": 5.0}, "fit": "2 cells of TiO₂(101) on 2 of HfSe₃(001), with [010] along [010], in 40.0 Å² and 120 atoms; the film is strained by +5.0% and −1.7% in the plane and −1.4% along its normal", "values": {"valence_offset_eV": -2.6, "conduction_offset_eV": 0.16, "work_of_separation_J_per_m2": 0.3, "shortest_distance_across_A": 3.09, "interface_dipole_eV": 0.34, "alignment": "straddling (type I), with the lower conduction edge in HfSe₃ and the higher valence edge in HfSe₃"}, "standard_errors": {}, "definitions": {"valence_offset_eV": "The film's valence edge less the substrate's.", "conduction_offset_eV": "The film's conduction edge less the substrate's.", "work_of_separation_J_per_m2": "The energy to part the interface into two relaxed slabs, with the film still strained.", "shortest_distance_across_A": "The shortest distance between an atom of the substrate and one of the film.", "interface_dipole_eV": "How far joining raises the film's levels against the substrate's, from where a common vacuum level puts them."}, "search": ["the learned potential PET-MAD, with D3's dispersion, relaxed 32 placings, and has a work of separation of 0.35 J/m² for this one", "HfSe₃ ends, before relaxing and in one cell of its face, in Se₂, Hf at 1.6 Å, Se at 2.6 Å", "TiO₂ ends, before relaxing and in one cell of its face, in O, TiO at 0.8 Å, TiO at 1.5 Å, O at 2.3 Å"], "other_endings": [], "bonding": "shortest distance across 3.09 Å (O–Se, the film's atom first); contacts within 1.17 times their covalent radii and 0.7 Å of both atoms' shortest: none", "structure": {"cell_A": [[3.723, 0.0, 0.0], [0.0, 10.753, 0.0], [0.0, 0.0, 60.48]], "symbols": "Se Se Hf Se Se Hf Se Se Se Se Hf Se Se Hf Se Se Se Se Hf Se Se Hf Se Se Se Se Hf Se Se Hf Se Se Se Se Hf Se Se Hf Se Se Se Se Hf Se Se Hf Se Se O Ti O O Ti O O Ti O O Ti O O Ti O O Ti O O Ti O O Ti O O Ti O O Ti O O Ti O O Ti O O Ti O O Ti O O Ti O O Ti O O Ti O O Ti O O Ti O O Ti O O Ti O O Ti O O Ti O O Ti O", "substrate_atoms": 48, "positions_from_the_learned_potential_A": [[0.93, 5.16, 6.66], [0.92, 2.14, 6.68], [2.79, 0.96, 8.28], [2.79, 3.65, 9.27], [0.93, 0.96, 10.25], [0.93, 3.65, 11.24], [2.79, 2.45, 12.84], [2.79, 4.82, 12.87], [0.93, 1.01, 16.08], [0.93, 3.38, 16.11], [2.79, 2.18, 17.71], [2.79, 4.88, 18.69], [0.93, 2.18, 19.68], [0.93, 4.88, 20.66], [2.79, 3.68, 22.25], [2.79, 0.67, 22.29], [0.93, 2.24, 25.5], [0.93, 4.61, 25.53], [2.79, 3.42, 27.13], [2.76, 0.74, 28.11], [0.93, 3.41, 29.1], [0.88, 0.73, 30.09], [2.85, 4.87, 31.57], [2.68, 1.83, 31.8], [0.93, 10.54, 6.66], [0.92, 7.52, 6.68], [2.79, 6.34, 8.28], [2.79, 9.03, 9.27], [0.93, 6.33, 10.25], [0.93, 9.02, 11.24], [2.79, 7.83, 12.84], [2.79, 10.19, 12.87], [0.93, 6.39, 16.08], [0.93, 8.75, 16.11], [2.79, 7.56, 17.71], [2.79, 10.25, 18.69], [0.93, 7.56, 19.68], [0.93, 10.25, 20.66], [2.79, 9.06, 22.25], [2.79, 6.05, 22.29], [0.93, 7.62, 25.5], [0.93, 9.99, 25.53], [2.79, 8.79, 27.13], [2.83, 6.11, 28.1], [0.94, 8.79, 29.09], [0.99, 6.11, 30.08], [2.74, 10.24, 31.58], [2.9, 7.22, 31.79], [0.06, 5.37, 53.82], [0.06, 6.98, 52.95], [1.92, 7.55, 53.16], [0.06, 9.04, 52.51], [1.92, 9.49, 52.44], [0.06, 5.98, 51.47], [1.92, 9.13, 50.41], [0.06, 5.52, 49.58], [1.92, 5.98, 49.39], [0.06, 7.5, 49.02], [1.92, 7.93, 48.83], [0.06, 4.4, 48.08], [1.92, 7.62, 46.93], [1.92, 9.47, 46.18], [1.92, 4.52, 45.99], [0.06, 6.03, 45.55], [1.92, 6.46, 45.36], [1.92, 8.31, 44.61], [1.92, 6.15, 43.46], [1.92, 8.0, 42.71], [0.06, 8.43, 42.52], [0.06, 4.56, 42.08], [1.92, 4.99, 41.89], [1.92, 6.84, 41.14], [1.92, 4.68, 40.0], [1.92, 6.53, 39.24], [0.05, 6.94, 39.05], [1.91, 8.47, 38.69], [0.06, 8.92, 38.5], [1.9, 5.32, 37.66], [0.04, 8.47, 36.61], [1.89, 4.99, 35.67], [0.03, 5.44, 35.57], [1.89, 6.93, 34.95], [0.03, 7.49, 35.11], [0.09, 9.11, 34.27], [1.92, 10.75, 53.82], [1.92, 1.6, 52.95], [0.06, 2.17, 53.16], [1.92, 3.66, 52.51], [0.06, 4.12, 52.44], [1.92, 0.61, 51.47], [0.06, 3.75, 50.41], [1.92, 0.15, 49.58], [0.06, 0.6, 49.39], [1.92, 2.12, 49.02], [0.06, 2.55, 48.83], [1.92, 9.78, 48.08], [0.06, 2.24, 46.93], [0.06, 4.09, 46.18], [0.06, 9.9, 45.99], [1.92, 0.65, 45.55], [0.06, 1.08, 45.36], [0.06, 2.94, 44.61], [0.06, 0.77, 43.46], [0.06, 2.63, 42.71], [1.92, 3.05, 42.52], [1.92, 9.94, 42.08], [0.06, 10.37, 41.89], [0.06, 1.47, 41.14], [0.06, 10.06, 40.0], [0.06, 1.16, 39.24], [1.92, 1.56, 39.05], [0.06, 3.1, 38.69], [1.91, 3.55, 38.49], [0.07, 10.7, 37.66], [1.94, 3.09, 36.61], [0.08, 10.36, 35.66], [1.94, 0.06, 35.56], [0.08, 1.55, 34.95], [1.94, 2.12, 35.1], [1.88, 3.74, 34.27]], "relaxed_positions_A": [[0.93, 5.16, 6.66], [0.92, 2.14, 6.68], [2.79, 0.96, 8.28], [2.79, 3.65, 9.27], [0.93, 0.96, 10.25], [0.93, 3.65, 11.24], [2.79, 2.45, 12.84], [2.79, 4.82, 12.87], [0.93, 1.01, 16.08], [0.93, 3.38, 16.11], [2.79, 2.18, 17.71], [2.79, 4.88, 18.69], [0.93, 2.18, 19.68], [0.93, 4.88, 20.66], [2.79, 3.68, 22.25], [2.79, 0.67, 22.29], [0.93, 2.24, 25.5], [0.93, 4.61, 25.53], [2.79, 3.42, 27.13], [2.76, 0.73, 28.11], [0.93, 3.41, 29.09], [0.89, 0.72, 30.08], [2.85, 4.86, 31.58], [2.72, 1.84, 31.79], [0.93, 10.54, 6.66], [0.92, 7.52, 6.68], [2.79, 6.34, 8.28], [2.79, 9.03, 9.27], [0.93, 6.33, 10.25], [0.93, 9.02, 11.24], [2.79, 7.83, 12.84], [2.79, 10.19, 12.87], [0.93, 6.39, 16.08], [0.93, 8.75, 16.11], [2.79, 7.56, 17.71], [2.79, 10.25, 18.69], [0.93, 7.56, 19.68], [0.93, 10.25, 20.66], [2.79, 9.06, 22.25], [2.79, 6.05, 22.29], [0.93, 7.62, 25.5], [0.93, 9.99, 25.53], [2.79, 8.79, 27.13], [2.82, 6.11, 28.1], [0.93, 8.78, 29.09], [0.98, 6.1, 30.07], [2.73, 10.24, 31.59], [2.87, 7.22, 31.78], [0.05, 5.37, 53.86], [0.06, 6.97, 52.99], [1.92, 7.54, 53.19], [0.05, 9.03, 52.54], [1.91, 9.49, 52.48], [0.06, 5.98, 51.5], [1.91, 9.12, 50.45], [0.05, 5.52, 49.62], [1.92, 5.97, 49.43], [0.05, 7.49, 49.06], [1.92, 7.92, 48.87], [0.06, 4.4, 48.11], [1.92, 7.61, 46.97], [1.91, 9.47, 46.22], [1.92, 4.52, 46.03], [0.05, 6.02, 45.59], [1.92, 6.45, 45.4], [1.92, 8.31, 44.64], [1.92, 6.14, 43.5], [1.91, 8.0, 42.75], [0.05, 8.43, 42.56], [0.05, 4.55, 42.12], [1.92, 4.98, 41.93], [1.92, 6.84, 41.18], [1.92, 4.67, 40.03], [1.91, 6.53, 39.28], [0.05, 6.94, 39.1], [1.91, 8.47, 38.7], [0.05, 8.93, 38.52], [1.9, 5.33, 37.7], [0.03, 8.48, 36.63], [1.89, 5.02, 35.7], [0.03, 5.46, 35.6], [1.89, 6.94, 34.98], [0.03, 7.52, 35.12], [0.1, 9.14, 34.3], [1.91, 10.75, 53.86], [1.92, 1.6, 52.99], [0.05, 2.16, 53.19], [1.91, 3.65, 52.54], [0.05, 4.11, 52.48], [1.92, 0.6, 51.5], [0.05, 3.75, 50.45], [1.92, 0.14, 49.62], [0.05, 0.6, 49.43], [1.92, 2.11, 49.06], [0.06, 2.55, 48.87], [1.92, 9.78, 48.11], [0.05, 2.24, 46.97], [0.05, 4.09, 46.22], [0.05, 9.89, 46.03], [1.92, 0.65, 45.59], [0.06, 1.08, 45.4], [0.06, 2.93, 44.64], [0.05, 0.77, 43.5], [0.05, 2.62, 42.75], [1.92, 3.05, 42.56], [1.92, 9.93, 42.12], [0.06, 10.36, 41.93], [0.06, 1.46, 41.18], [0.05, 10.05, 40.03], [0.05, 1.15, 39.28], [1.92, 1.56, 39.1], [0.06, 3.09, 38.7], [1.91, 3.55, 38.52], [0.07, 10.71, 37.7], [1.94, 3.1, 36.63], [0.08, 10.4, 35.7], [1.94, 0.08, 35.6], [0.08, 1.57, 34.98], [1.93, 2.15, 35.12], [1.87, 3.77, 34.31]], "largest_force_eV_per_A": 0.034}, "run_times": ["structure search with the learned potential PET-MAD and D3 (120 atoms): 219 s on 16 vCPUs (AMD EPYC).", "r²SCAN+rVV10 potentials and edges of a bulk crystal in our DFT code, 2 runs (6 to 8 atoms): 6 to 7 s each on 16 vCPUs (AMD EPYC, Intel Xeon).", "HSE06 band edges of a bulk crystal in our DFT code, 2 runs (6 to 8 atoms): 8 to 15 s each on 16 vCPUs (AMD EPYC).", "r²SCAN+rVV10 relaxation of a slab in our DFT code, 3 runs (48 to 120 atoms): 35 to 352 s each on 16 vCPUs (AMD EPYC, Intel Xeon).", "r²SCAN+rVV10 single point of a slab in our DFT code, 3 runs (48 to 120 atoms): 33 to 109 s each on 16 vCPUs (AMD EPYC)."]}